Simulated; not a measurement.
{"series": "Re clusters on hydroxylated α-Al₂O₃(0001), with 15.3 bridging OH per nm²", "what_changes": "the number of atoms", "about": "These values are gathered from the members' own records, and the series may have further members that aren't given here. A pair of members is compared in the methods that have both. The methods disagree on it if two put it in opposite orders, each by more than any stated margin, and it's otherwise too close to tell if one is within that margin. Signs are counted likewise. A percentage is null where the mean size is within the margin. Agreement between methods doesn't show that they're right.", "quantities": [{"quantity": "heaped less flat, for the whole cluster (positive if flat is lower), in eV", "methods_and_checks": ["Slab DFT in our DFT code, on the lowest flat and heaped clusters that a search with learned potentials and DFT found. Each semilocal method relaxed those, and any hybrid's or VASP's values are single points. A positive binding is a gain. One that breaks or much stretches a bond of the slab counts as reacted, and is used only where no other was found, or where most clusters react. A cluster is heaped if an atom sits on top of others, or stands over 1.2 Å above one and clearly further from the slab, so an upright one counts. Any other is called flat, and can be tilted, puckered or even three-dimensional. Either may be a saddle. This method missed our own marks against measurements. In r²SCAN+rVV10, dimers' binding on metals had a median error of 47% (0.09 eV; always guessing the measured median gives 34%), too strong in 6 of 14, with the right sign in 10 of 11 changes over 0.1 eV. Lone atoms' binding, nearly all on metals, had a median error of 26% (0.53 eV; always guessing the measured median gives 15%), too strong in 21 of 26, with the right sign in 48 of 62 changes over 0.1 eV. Whether the flat cluster of six is the lower gave the observed wetting in 50 of 59 pairs, and wrongly said 'wets' in 9 and 'does not wet' in 0, while guessing that metals alone are wetted gets 50. No nitride, silica or passivated face was among these. The search can miss a form's lowest cluster, and the slab, its mesh or a sheet's cell can be too small. A search of twice the effort from another seed, on 25 random pairs whose surface mostly stays intact, ended over 0.1 eV lower for 8 of 129 structures and as much higher for 1 (by at most 1.2 eV, or 11% of that one's binding against free atoms). It found 6 forms that the first hadn't, and missed 3. With a denser mesh (and a metal one layer thicker) or a wider sheet, the binding per atom of 12 clusters of four against free atoms moved by at most 0.09 eV (2%). Heaped less flat moved by at most 0.11 eV (10% of its mean size), but for one case whose new search missed the lowest heap, by 2.0 eV."], "members": [{"member": "2 atoms", "note": "Its flat form's atoms differ in height by 1.1 Å, so that form isn't a level layer. Its own record lists doubts.", "r²SCAN+rVV10": -0.17, "PBEsol": 0.01, "rev-vdW-DF2": -0.13, "HSE06+D3(BJ)": -0.17}, {"member": "3 atoms", "note": "Its flat form's atoms differ in height by 1.1 Å, so that form isn't a level layer. Its own record lists doubts.", "r²SCAN+rVV10": -0.83, "PBEsol": -0.91, "rev-vdW-DF2": -1.04}, {"member": "4 atoms", "note": "Its flat form's atoms differ in height by 1.1 Å, so that form isn't a level layer. Its own record lists doubts.", "r²SCAN+rVV10": -0.08, "PBEsol": -0.18, "rev-vdW-DF2": -0.24, "HSE06+D3(BJ)": 0.02}], "agreement": {"margin": 0.05, "all methods": {"on_each_member's_sign": {"agree": 1, "disagree": 0, "too_close_to_tell": 2}, "on_each_pair's_order": {"agree": 2, "disagree": 1}}, "PBEsol against r²SCAN+rVV10": {"on_each_member's_sign": {"agree": 2, "disagree": 0, "too_close_to_tell": 1}, "on_each_pair's_order": {"agree": 2, "disagree": 1}, "mean_difference": 0.0, "mean_absolute_difference_as_percent_of_the_mean_size": 33.3, "mean_absolute_difference_in_changes_between_members_as_percent_of_their_mean_size": 37.3}, "rev-vdW-DF2 against r²SCAN+rVV10": {"on_each_member's_sign": {"agree": 3, "disagree": 0}, "on_each_pair's_order": {"agree": 2, "disagree": 1}, "mean_difference": -0.11, "mean_absolute_difference_as_percent_of_the_mean_size": 38.0, "mean_absolute_difference_in_changes_between_members_as_percent_of_their_mean_size": 33.3}, "HSE06+D3(BJ) against r²SCAN+rVV10": {"on_each_member's_sign": {"agree": 1, "disagree": 0, "too_close_to_tell": 1}, "on_each_pair's_order": {"agree": 1, "disagree": 0}, "mean_difference": 0.05, "mean_absolute_difference_as_percent_of_the_mean_size": 40.0, "mean_absolute_difference_in_changes_between_members_as_percent_of_their_mean_size": 111.1}}}, {"quantity": "binding of the last atom, against a lone adatom, in eV", "methods_and_checks": ["Slab DFT in our DFT code, on the lowest flat and heaped clusters that a search with learned potentials and DFT found. Each semilocal method relaxed those, and any hybrid's or VASP's values are single points. A positive binding is a gain. One that breaks or much stretches a bond of the slab counts as reacted, and is used only where no other was found, or where most clusters react. A cluster is heaped if an atom sits on top of others, or stands over 1.2 Å above one and clearly further from the slab, so an upright one counts. Any other is called flat, and can be tilted, puckered or even three-dimensional. Either may be a saddle. This method missed our own marks against measurements. In r²SCAN+rVV10, dimers' binding on metals had a median error of 47% (0.09 eV; always guessing the measured median gives 34%), too strong in 6 of 14, with the right sign in 10 of 11 changes over 0.1 eV. Lone atoms' binding, nearly all on metals, had a median error of 26% (0.53 eV; always guessing the measured median gives 15%), too strong in 21 of 26, with the right sign in 48 of 62 changes over 0.1 eV. Whether the flat cluster of six is the lower gave the observed wetting in 50 of 59 pairs, and wrongly said 'wets' in 9 and 'does not wet' in 0, while guessing that metals alone are wetted gets 50. No nitride, silica or passivated face was among these. The search can miss a form's lowest cluster, and the slab, its mesh or a sheet's cell can be too small. A search of twice the effort from another seed, on 25 random pairs whose surface mostly stays intact, ended over 0.1 eV lower for 8 of 129 structures and as much higher for 1 (by at most 1.2 eV, or 11% of that one's binding against free atoms). It found 6 forms that the first hadn't, and missed 3. With a denser mesh (and a metal one layer thicker) or a wider sheet, the binding per atom of 12 clusters of four against free atoms moved by at most 0.09 eV (2%). Heaped less flat moved by at most 0.11 eV (10% of its mean size), but for one case whose new search missed the lowest heap, by 2.0 eV."], "members": [{"member": "2 atoms", "note": "Its flat form's atoms differ in height by 1.1 Å, so that form isn't a level layer. Its own record lists doubts.", "r²SCAN+rVV10": 3.29, "PBEsol": 4.83, "rev-vdW-DF2": 4.33, "HSE06+D3(BJ)": 2.51}, {"member": "3 atoms", "note": "Its flat form's atoms differ in height by 1.1 Å, so that form isn't a level layer. Its own record lists doubts.", "r²SCAN+rVV10": 3.89, "PBEsol": 4.99, "rev-vdW-DF2": 4.44}, {"member": "4 atoms", "note": "Its flat form's atoms differ in height by 1.1 Å, so that form isn't a level layer. Its own record lists doubts.", "r²SCAN+rVV10": 4.51, "PBEsol": 5.61, "rev-vdW-DF2": 5.1}, {"member": "5 atoms", "note": "A reacted structure lies 1.6 eV lower in r²SCAN+rVV10. Its own record lists doubts.", "r²SCAN+rVV10": 4.89, "PBEsol": 5.74, "rev-vdW-DF2": 5.15}, {"member": "6 atoms", "note": "A reacted structure lies 2.1 eV lower in r²SCAN+rVV10. Its own record lists doubts.", "r²SCAN+rVV10": 6.01, "PBEsol": 7.22, "rev-vdW-DF2": 6.49}], "agreement": {"margin": 0.05, "all methods": {"on_each_member's_sign": {"agree": 5, "disagree": 0}, "on_each_pair's_order": {"agree": 9, "disagree": 0, "too_close_to_tell": 1}}, "PBEsol against r²SCAN+rVV10": {"on_each_member's_sign": {"agree": 5, "disagree": 0}, "on_each_pair's_order": {"agree": 10, "disagree": 0}, "mean_difference": 1.16, "mean_absolute_difference_as_percent_of_the_mean_size": 25.7, "mean_absolute_difference_in_changes_between_members_as_percent_of_their_mean_size": 23.1}, "rev-vdW-DF2 against r²SCAN+rVV10": {"on_each_member's_sign": {"agree": 5, "disagree": 0}, "on_each_pair's_order": {"agree": 9, "disagree": 0, "too_close_to_tell": 1}, "mean_difference": 0.584, "mean_absolute_difference_as_percent_of_the_mean_size": 12.9, "mean_absolute_difference_in_changes_between_members_as_percent_of_their_mean_size": 25.9}}}, {"quantity": "energy per atom over the bulk metal, in eV", "methods_and_checks": ["Slab DFT in our DFT code, on the lowest flat and heaped clusters that a search with learned potentials and DFT found. Each semilocal method relaxed those, and any hybrid's or VASP's values are single points. A positive binding is a gain. One that breaks or much stretches a bond of the slab counts as reacted, and is used only where no other was found, or where most clusters react. A cluster is heaped if an atom sits on top of others, or stands over 1.2 Å above one and clearly further from the slab, so an upright one counts. Any other is called flat, and can be tilted, puckered or even three-dimensional. Either may be a saddle. This method missed our own marks against measurements. In r²SCAN+rVV10, dimers' binding on metals had a median error of 47% (0.09 eV; always guessing the measured median gives 34%), too strong in 6 of 14, with the right sign in 10 of 11 changes over 0.1 eV. Lone atoms' binding, nearly all on metals, had a median error of 26% (0.53 eV; always guessing the measured median gives 15%), too strong in 21 of 26, with the right sign in 48 of 62 changes over 0.1 eV. Whether the flat cluster of six is the lower gave the observed wetting in 50 of 59 pairs, and wrongly said 'wets' in 9 and 'does not wet' in 0, while guessing that metals alone are wetted gets 50. No nitride, silica or passivated face was among these. The search can miss a form's lowest cluster, and the slab, its mesh or a sheet's cell can be too small. A search of twice the effort from another seed, on 25 random pairs whose surface mostly stays intact, ended over 0.1 eV lower for 8 of 129 structures and as much higher for 1 (by at most 1.2 eV, or 11% of that one's binding against free atoms). It found 6 forms that the first hadn't, and missed 3. With a denser mesh (and a metal one layer thicker) or a wider sheet, the binding per atom of 12 clusters of four against free atoms moved by at most 0.09 eV (2%). Heaped less flat moved by at most 0.11 eV (10% of its mean size), but for one case whose new search missed the lowest heap, by 2.0 eV."], "members": [{"member": "2 atoms", "note": "Its flat form's atoms differ in height by 1.1 Å, so that form isn't a level layer. Its own record lists doubts.", "r²SCAN+rVV10": 5.53, "PBEsol": 5.71, "rev-vdW-DF2": 5.31}, {"member": "3 atoms", "note": "Its flat form's atoms differ in height by 1.1 Å, so that form isn't a level layer. Its own record lists doubts.", "r²SCAN+rVV10": 4.78, "PBEsol": 4.85, "rev-vdW-DF2": 4.55}, {"member": "4 atoms", "note": "Its flat form's atoms differ in height by 1.1 Å, so that form isn't a level layer. Its own record lists doubts.", "r²SCAN+rVV10": 4.25, "PBEsol": 4.27, "rev-vdW-DF2": 4.01}, {"member": "5 atoms", "note": "A reacted structure lies 1.6 eV lower in r²SCAN+rVV10. Its own record lists doubts.", "r²SCAN+rVV10": 3.86, "PBEsol": 3.89, "rev-vdW-DF2": 3.68}, {"member": "6 atoms", "note": "A reacted structure lies 2.1 eV lower in r²SCAN+rVV10. Its own record lists doubts.", "r²SCAN+rVV10": 3.41, "PBEsol": 3.39, "rev-vdW-DF2": 3.23}], "agreement": {"margin": 0.04, "all methods": {"on_each_member's_sign": {"agree": 5, "disagree": 0}, "on_each_pair's_order": {"agree": 10, "disagree": 0}}, "PBEsol against r²SCAN+rVV10": {"on_each_member's_sign": {"agree": 5, "disagree": 0}, "on_each_pair's_order": {"agree": 10, "disagree": 0}, "mean_difference": 0.056, "mean_absolute_difference_as_percent_of_the_mean_size": 1.5, "mean_absolute_difference_in_changes_between_members_as_percent_of_their_mean_size": 8.7}, "rev-vdW-DF2 against r²SCAN+rVV10": {"on_each_member's_sign": {"agree": 5, "disagree": 0}, "on_each_pair's_order": {"agree": 10, "disagree": 0}, "mean_difference": -0.21, "mean_absolute_difference_as_percent_of_the_mean_size": 4.8, "mean_absolute_difference_in_changes_between_members_as_percent_of_their_mean_size": 3.3}}}]}